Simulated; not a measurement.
{"material": "Pnma Ca₃SiO(100) on Pm-3m Ca₃SnO(110)", "family": "junctions of semiconductors and insulators", "design": {"substrate": "Ca3SnO", "film": "Ca3SiO", "fit": 1}, "method": "One abrupt interface between two stoichiometric slabs in vacuum, at 0 K, with the film strained to the substrate. Indices are on the axes of each space group's standard setting. Each crystal was relaxed beforehand in r²SCAN+rVV10 in VASP. The learned potential PET-MAD ranked its faces and endings, and with D3 chose the arrangement, and but for magnetic metals and some other magnets set the film's thinning and inner displacements and each slab's far face, which DFT holds as they are. r²SCAN+rVV10 in our DFT code (PAW, 480 eV, dipole correction) relaxed up to 6 Å on each side of the interface, and the same atoms of each slab alone, for up to three pairs of endings. The values are those of the pair with the highest work of separation less the cost of its two cuts, which is the potential's less what the bare slabs gain in DFT. Band edges are those of the unstrained bulk crystals in HSE06, plus any spin–orbit shift from r²SCAN in VASP, lined up by the atoms' potentials in each slab's middle, and followed to the interface along any field there.", "check_against_measurements": {"summary": "The valence offsets were compared with published measurements on 103 pairs, whatever face was measured, and the conduction offsets on 40, many of them derived from measured gaps. They were 0.91 and 0.93 eV off (root mean square). Half of the valence offsets were within 0.38 eV, but 19 missed by over 1 eV, and the worst by 3.9 eV. Sorted afterwards, those with a face that is said to be made neutral by a partly filled plane, or with a warning of a field, did no better than predicting no change, and those with a gap of over 6 eV were about 1.2 eV off. The work and the dipole are unchecked. About a fifth of the library was added after this comparison: most of its magnets, ordered alloys and semimetals, every crystal of over 24 atoms, and those with Pr, Nd or a noble gas.", "properties": {"valence offset": {"bar": "missed, with a mean error in a change of 0.92 eV, against a bar of 0.35 and 1.76 for predicting no change", "least_change_taken_as_resolved": "0.95 eV"}, "conduction offset": {"bar": "missed, with a mean error in a change of 0.70 eV, against a bar of 0.35 and 1.42 for predicting no change", "least_change_taken_as_resolved": "0.95 eV"}}}, "warnings": ["Nothing tests how far the two crystals would react in time, or whether this interface could be grown. Other faces, endings or oxygen contents can give very different values."], "caution": "Some of these results are doubtful; see the notes after them.", "substrate": {"formula": "Ca3SnO", "space_group": "Pm-3m", "lattice_lengths_A": [4.809, 4.809, 4.809], "face": "(110)", "cells_in_the_ending": 1, "outer_planes_before_relaxing": "Ca, CaSnO at 1.7 Å (the cut goes through a plane of Ca₂, and leaves it partly filled, with Ca)", "on_the_relaxed_bare_face": "each element's outermost atom lies at a depth of 0.0 Å for Ca, 1.4 Å for O and 1.4 Å for Sn", "hse06_gap_eV": 0.24, "r2scan_rvv10_gap_without_spin_orbit_coupling_eV": 0.12, "spin_orbit_coupling_included": true, "bare_ionisation_energy_eV": 1.86, "bare_electron_affinity_eV": 1.62}, "film": {"formula": "Ca3SiO", "space_group": "Pnma", "lattice_lengths_A": [6.632, 9.374, 6.652], "face": "(100)", "cells_in_the_ending": 1, "outer_planes_before_relaxing": "Ca₂, Ca₂Si₂O₂ at 1.7 Å (the cut goes through a plane of Ca₄, and leaves it partly filled, with Ca₂)", "on_the_relaxed_bare_face": "each element's outermost atom lies at a depth of 0.0 Å for Ca, 1.2 Å for O and 1.4 Å for Si", "note": "The lattice lengths are the unstrained crystal's, and the bare levels the strained film's.", "hse06_gap_eV": 0.55, "r2scan_rvv10_gap_without_spin_orbit_coupling_eV": 0.27, "spin_orbit_coupling_included": false, "bare_ionisation_energy_eV": 2.12, "bare_electron_affinity_eV": 1.57}, "fit": "1 cell of Ca₃SiO(100) on 2 of Ca₃SnO(110), with [001] along [1-10], in 65.4 Å² and 140 atoms; the film is strained by +2.6% and +2.2% in the plane and −0.8% along its normal", "values": {"valence_offset_eV": -0.47, "conduction_offset_eV": -0.16, "work_of_separation_J_per_m2": 2.1, "shortest_distance_across_A": 2.38, "interface_dipole_eV": -0.21, "alignment": "staggered (type II), with the lower conduction edge in Ca₃SiO and the higher valence edge in Ca₃SnO"}, "standard_errors": {"work_of_separation_J_per_m2": 0.02, "valence_offset_eV": 0.2, "conduction_offset_eV": 0.2, "interface_dipole_eV": 0.2}, "definitions": {"valence_offset_eV": "The film's valence edge less the substrate's.", "conduction_offset_eV": "The film's conduction edge less the substrate's.", "work_of_separation_J_per_m2": "The energy to part the interface into two relaxed slabs, with the film still strained.", "shortest_distance_across_A": "The shortest distance between an atom of the substrate and one of the film.", "interface_dipole_eV": "How far joining raises the film's levels against the substrate's, from where a common vacuum level puts them.", "standard_errors": "Rough allowances for tied endings, a field in a slab, charge in r²SCAN's bands or a semimetal's gap on the k-mesh. They aren't statistical, and leave out the method's own error."}, "search": ["the learned potential PET-MAD, with D3's dispersion, relaxed 48 placings of 3 pairs of endings, and has a work of separation of 2.15 J/m² for this one", "Ca₃SnO ends, before relaxing and in one cell of its face, in Ca, CaSnO at 1.7 Å (the cut goes through a plane of Ca₂, and leaves it partly filled, with Ca)", "Ca₃SiO ends, before relaxing and in one cell of its face, in Ca₂, Ca₂Si₂O₂ at 1.7 Å (the cut goes through a plane of Ca₄, and leaves it partly filled, with Ca₂)"], "other_endings": ["in the same DFT with Ca₃SiO ending in Ca₂, Ca₂Si₂O₂ at 1.6 Å (the cut goes through a plane of Ca₄, and leaves it partly filled, with Ca₂), which ranks 0.00 J/m² behind: valence offset −0.45 eV, conduction offset −0.14 eV, dipole −0.20 eV and work of separation 2.06 J/m², with a bare ionisation energy of 2.11 eV for Ca₃SiO and O–Ca nearest across (its joined cell's furthest atom, of Ca, moved 0.12 Å; less sure, for charge in r²SCAN's own bands)", "in the same DFT with Ca₃SiO ending in another arrangement of the same planes, which ranks 0.00 J/m² behind: valence offset −0.47 eV, conduction offset −0.16 eV, dipole −0.22 eV and work of separation 2.10 J/m², with a bare ionisation energy of 2.11 eV for Ca₃SiO and Ca–O nearest across (its joined cell's furthest atom, of Ca, moved 3.36 Å; less sure, for charge in r²SCAN's own bands, a rearranged joined cell and a rearranged bare slab)", "another pair of endings ties with the first, in this ranking or in the potential's alone, so its values could have come first"], "bonding": "shortest distance across 2.38 Å (Ca–O, the film's atom first); contacts within 1.17 times their covalent radii and 0.7 Å of both atoms' shortest: Ca–O 3.1 per nm² at 2.38 Å, O–Ca 3.1 per nm² at 2.39 Å, Si–Ca 3.1 per nm² at 3.27–3.29 Å, Ca–Sn 3.1 per nm² at 3.38–3.39 Å", "structure": {"cell_A": [[0.0, 6.801, 0.0], [-9.618, 0.0, 0.0], [0.0, 0.0, 60.48]], "symbols": "Ca Ca Sn O Ca Ca Ca Sn O Ca Ca Ca Sn O Ca Ca Ca Sn O Ca Ca Ca Sn O Ca Ca Ca Sn O Ca Ca Ca Sn O Ca Ca Ca Sn O Ca Ca Ca Sn O Ca Ca Ca Sn O Ca Ca Ca Sn O Ca Ca Ca Sn O Ca Ca Ca Sn O Ca Ca Ca Sn O Ca Ca Ca Si Ca O O Ca Si Ca Ca Ca Ca Si Ca O O Ca Si Ca Ca Ca Ca Si Ca O O Ca Si Ca Ca Ca Ca Si Ca O O Ca Si Ca Ca Ca Ca Si Ca O O Ca Si Ca Ca Ca Ca Si Ca O O Ca Si Ca Ca Ca Ca Si Ca O O Ca Si Ca Ca", "substrate_atoms": 70, "positions_from_the_learned_potential_A": [[-2.41, 5.44, 7.27], [-4.81, 3.31, 8.58], [-4.81, 6.73, 8.68], [-2.41, 3.6, 8.63], [-2.41, 1.62, 10.12], [-2.41, 5.02, 10.46], [-4.81, 0.03, 12.02], [-4.81, 3.36, 12.04], [-2.41, 6.8, 12.05], [-2.4, 5.1, 13.71], [-2.4, 1.7, 13.71], [-4.81, 3.4, 15.41], [-4.81, 0.0, 15.41], [-2.4, 3.4, 15.41], [-2.4, 1.7, 17.11], [-2.4, 5.1, 17.11], [-4.81, 0.0, 18.81], [-4.81, 3.4, 18.81], [-2.4, 0.0, 18.81], [-2.4, 5.1, 20.51], [-2.4, 1.7, 20.51], [-4.81, 3.4, 22.21], [-4.81, 0.0, 22.21], [-2.4, 3.4, 22.21], [-2.4, 1.7, 23.91], [-2.4, 5.1, 23.91], [-4.81, 6.79, 25.6], [-4.81, 3.41, 25.6], [-2.41, 0.0, 25.6], [-2.38, 5.1, 27.3], [-2.42, 1.71, 27.29], [-4.81, 3.48, 29.02], [-4.81, 0.0, 28.98], [-2.4, 3.4, 29.0], [-2.31, 5.07, 30.68], [-7.22, 5.44, 7.27], [-0.0, 3.31, 8.58], [-0.0, 6.73, 8.68], [-7.22, 3.6, 8.63], [-7.21, 1.62, 10.12], [-7.21, 5.02, 10.46], [-0.0, 0.03, 12.02], [-0.0, 3.36, 12.04], [-7.22, 6.8, 12.05], [-7.21, 5.1, 13.71], [-7.21, 1.7, 13.71], [0.0, 3.4, 15.41], [0.0, 0.0, 15.41], [-7.21, 3.4, 15.41], [-7.21, 1.7, 17.11], [-7.21, 5.1, 17.11], [0.0, 0.0, 18.81], [0.0, 3.4, 18.81], [-7.21, 0.0, 18.81], [-7.21, 5.1, 20.51], [-7.21, 1.7, 20.51], [0.0, 3.4, 22.21], [0.0, 0.0, 22.21], [-7.21, 3.4, 22.21], [-7.21, 1.7, 23.91], [-7.21, 5.1, 23.91], [-0.0, 0.02, 25.6], [-0.0, 3.4, 25.61], [-7.22, 0.0, 25.61], [-7.24, 5.11, 27.3], [-7.19, 1.71, 27.28], [-0.0, 3.34, 29.03], [-9.62, 0.0, 28.99], [-7.22, 3.4, 29.0], [-7.3, 5.05, 30.7], [-7.26, 4.64, 53.21], [-2.39, 4.64, 53.21], [-0.01, 3.51, 51.79], [-4.82, 6.71, 51.89], [-2.39, 6.61, 51.99], [-7.26, 6.61, 51.99], [-0.01, 0.24, 52.02], [-4.82, 3.59, 51.84], [-7.41, 5.25, 50.17], [-2.23, 5.25, 50.17], [-7.1, 1.86, 50.56], [-2.53, 1.86, 50.56], [-0.01, 0.06, 48.67], [-4.82, 3.62, 48.7], [-2.41, 3.43, 48.67], [-7.23, 3.43, 48.67], [-0.01, 3.13, 48.66], [-4.82, 0.06, 48.69], [-7.41, 5.17, 47.12], [-2.22, 5.17, 47.12], [-7.03, 1.77, 47.01], [-2.6, 1.78, 47.01], [-0.01, 3.41, 45.44], [-4.81, 6.55, 45.42], [-2.41, 0.01, 45.42], [-7.22, 0.01, 45.42], [-0.01, 0.27, 45.42], [-4.82, 3.41, 45.4], [-7.4, 5.05, 43.83], [-2.21, 5.05, 43.83], [-7.02, 1.65, 43.72], [-2.59, 1.65, 43.72], [-0.01, 0.01, 42.15], [-4.82, 3.67, 42.14], [-2.41, 3.41, 42.13], [-7.22, 3.41, 42.13], [-9.62, 3.15, 42.13], [-4.82, 0.01, 42.11], [-7.41, 5.17, 40.54], [-2.22, 5.17, 40.54], [-7.03, 1.77, 40.43], [-2.6, 1.78, 40.43], [-0.01, 3.41, 38.86], [-4.81, 6.55, 38.84], [-2.41, 0.01, 38.84], [-7.22, 0.01, 38.84], [-0.01, 0.27, 38.84], [-4.82, 3.41, 38.82], [-7.4, 5.05, 37.25], [-2.21, 5.05, 37.25], [-7.02, 1.65, 37.14], [-2.59, 1.65, 37.14], [-0.01, 0.01, 35.6], [-4.81, 3.68, 35.58], [-2.41, 3.41, 35.57], [-7.22, 3.41, 35.57], [-9.62, 3.15, 35.56], [-4.81, 0.01, 35.55], [-7.39, 5.17, 33.99], [-2.23, 5.14, 33.97], [-7.02, 1.78, 33.88], [-2.59, 1.76, 33.9], [-0.0, 3.41, 32.32], [-4.81, 6.6, 32.35], [-2.41, 0.01, 32.32], [-7.22, 0.01, 32.32], [-0.0, 0.22, 32.35], [-4.81, 3.42, 32.29], [-7.12, 1.69, 30.63], [-2.49, 1.71, 30.65]], "relaxed_positions_A": [[-2.41, 5.44, 7.27], [-4.81, 3.31, 8.58], [-4.81, 6.73, 8.68], [-2.41, 3.6, 8.63], [-2.41, 1.62, 10.12], [-2.41, 5.02, 10.46], [-4.81, 0.03, 12.02], [-4.81, 3.36, 12.04], [-2.41, 6.8, 12.05], [-2.4, 5.1, 13.71], [-2.4, 1.7, 13.71], [-4.81, 3.4, 15.41], [-4.81, 0.0, 15.41], [-2.4, 3.4, 15.41], [-2.4, 1.7, 17.11], [-2.4, 5.1, 17.11], [-4.81, 0.0, 18.81], [-4.81, 3.4, 18.81], [-2.4, 0.0, 18.81], [-2.4, 5.1, 20.51], [-2.4, 1.7, 20.51], [-4.81, 3.4, 22.21], [-4.81, 0.0, 22.21], [-2.4, 3.4, 22.21], [-2.4, 1.7, 23.91], [-2.4, 5.1, 23.91], [-4.81, 6.79, 25.6], [-4.81, 3.4, 25.6], [-2.4, 0.0, 25.6], [-2.39, 5.1, 27.3], [-2.42, 1.71, 27.29], [-4.81, 3.46, 29.03], [-4.81, -0.0, 28.98], [-2.4, 3.4, 28.99], [-2.33, 5.07, 30.69], [-7.22, 5.44, 7.27], [-0.0, 3.31, 8.58], [-0.0, 6.73, 8.68], [-7.22, 3.6, 8.63], [-7.21, 1.62, 10.12], [-7.21, 5.02, 10.46], [-0.0, 0.03, 12.02], [-0.0, 3.36, 12.04], [-7.22, 6.8, 12.05], [-7.21, 5.1, 13.71], [-7.21, 1.7, 13.71], [0.0, 3.4, 15.41], [0.0, 0.0, 15.41], [-7.21, 3.4, 15.41], [-7.21, 1.7, 17.11], [-7.21, 5.1, 17.11], [0.0, 0.0, 18.81], [0.0, 3.4, 18.81], [-7.21, 0.0, 18.81], [-7.21, 5.1, 20.51], [-7.21, 1.7, 20.51], [0.0, 3.4, 22.21], [0.0, 0.0, 22.21], [-7.21, 3.4, 22.21], [-7.21, 1.7, 23.91], [-7.21, 5.1, 23.91], [-0.0, 0.01, 25.6], [0.0, 3.4, 25.6], [-7.21, 0.0, 25.6], [-7.23, 5.11, 27.3], [-7.2, 1.71, 27.28], [-0.0, 3.35, 29.03], [-9.62, 0.0, 28.98], [-7.21, 3.4, 28.99], [-7.29, 5.06, 30.7], [-7.26, 4.64, 53.24], [-2.39, 4.64, 53.24], [-0.01, 3.51, 51.83], [-4.82, 6.71, 51.93], [-2.39, 6.61, 52.03], [-7.26, 6.61, 52.03], [-0.01, 0.24, 52.06], [-4.82, 3.59, 51.88], [-7.41, 5.25, 50.21], [-2.23, 5.25, 50.21], [-7.1, 1.86, 50.59], [-2.54, 1.86, 50.59], [-0.01, 0.05, 48.71], [-4.82, 3.62, 48.74], [-2.42, 3.43, 48.71], [-7.23, 3.43, 48.71], [-0.01, 3.13, 48.7], [-4.82, 0.06, 48.72], [-7.41, 5.17, 47.16], [-2.23, 5.17, 47.16], [-7.03, 1.77, 47.05], [-2.61, 1.77, 47.05], [-0.01, 3.41, 45.48], [-4.81, 6.55, 45.46], [-2.41, 0.01, 45.46], [-7.22, 0.01, 45.46], [-0.01, 0.27, 45.46], [-4.82, 3.41, 45.43], [-7.4, 5.05, 43.87], [-2.21, 5.04, 43.87], [-7.02, 1.64, 43.76], [-2.59, 1.65, 43.75], [-0.01, 0.01, 42.19], [-4.82, 3.67, 42.17], [-2.41, 3.41, 42.17], [-7.22, 3.41, 42.17], [-9.62, 3.15, 42.16], [-4.82, 0.01, 42.15], [-7.41, 5.17, 40.58], [-2.23, 5.17, 40.58], [-7.03, 1.77, 40.47], [-2.61, 1.77, 40.47], [-0.01, 3.41, 38.9], [-4.81, 6.55, 38.88], [-2.41, 0.01, 38.88], [-7.22, 0.01, 38.88], [-0.01, 0.27, 38.88], [-4.82, 3.41, 38.85], [-7.4, 5.05, 37.29], [-2.21, 5.04, 37.29], [-7.02, 1.64, 37.18], [-2.59, 1.65, 37.17], [-0.0, 0.0, 35.61], [-4.81, 3.66, 35.6], [-2.41, 3.4, 35.59], [-7.22, 3.41, 35.59], [-9.62, 3.16, 35.59], [-4.81, 0.01, 35.58], [-7.38, 5.16, 34.0], [-2.24, 5.14, 33.99], [-7.04, 1.77, 33.91], [-2.58, 1.76, 33.91], [-0.0, 3.41, 32.31], [-4.81, 6.62, 32.36], [-2.4, 0.01, 32.32], [-7.22, 0.01, 32.32], [-0.0, 0.19, 32.37], [-4.81, 3.41, 32.3], [-7.14, 1.7, 30.65], [-2.48, 1.71, 30.65]], "largest_force_eV_per_A": 0.032}, "notes_on_the_results": {"warnings": ["Ca₃SnO's bare levels, and so the dipole, are those of its partly filled plane, and may be far from a real surface's. So may the line-up, where the crystals hardly bond.", "r²SCAN all but closes Ca₃SnO's gap, so its edges are less sure.", "Ca₃SiO's bare levels, and so the dipole, are those of its partly filled plane, and may be far from a real surface's. So may the line-up, where the crystals hardly bond.", "In r²SCAN's narrower gaps the two crystals' bands overlap, so charge that passes between them may make the offsets too small."]}, "run_times": ["structure search with the learned potential PET-MAD and D3 (140 atoms): 390 s on 16 vCPUs (AMD EPYC).", "r²SCAN+rVV10 potentials and edges of a bulk crystal in our DFT code, 2 runs (5 to 20 atoms): 4 to 6 s each on 16 vCPUs (AMD EPYC).", "HSE06 band edges of a bulk crystal in our DFT code (5 atoms): 8 s on 16 vCPUs (AMD EPYC).", "HSE06 band edges of a bulk crystal in our DFT code (20 atoms): 9 s on 60 vCPUs (AMD EPYC).", "r²SCAN+rVV10 relaxation of a slab in our DFT code, 7 runs (70 to 140 atoms): 84 to 408 s each on 16 vCPUs (AMD EPYC, Intel Xeon).", "r²SCAN+rVV10 single point of a slab in our DFT code, 7 runs (70 to 140 atoms): 34 to 737 s each on 16 vCPUs (AMD EPYC, Intel Xeon)."]}